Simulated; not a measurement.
{"formula": "BaYGe4N7", "space_group": "P6_3mc", "property": "elastic stiffness", "method": {"name": "r²SCAN, from the stresses under strains of about 1% with the atoms relaxed, at 0 K", "program": "dft", "known_error": "In our tests of r²SCAN on semiconductors and insulators without moments, the bulk modulus was typically 6% from the measured one (167 crystals), and the shear modulus 4%, mostly too high (57)."}, "notes": ["The constants are the independent ones, in Voigt's notation, with x along a and y in the plane of a and b.", "The first three moduli are a polycrystal's, as Hill's means of Reuss's and Voigt's bounds, and they give the sound speeds and the Debye temperature. The hydrostatic bulk modulus is a single crystal's, in the limit of zero pressure. The minimum conductivity is Cahill's estimate of what vibrations alone would carry in the same solid fully disordered, at high temperature, and isn't the crystal's.", "An elastically stable crystal can still have unstable vibrations.", "The remaining notes are on the crystal's structure and ground state.", "The gap in r²SCAN is typically 20 to 30% too narrow, by our tests."], "values": {"bulk_modulus_GPa": 157, "shear_modulus_GPa": 92.3, "young_modulus_GPa": 232, "poisson_ratio": 0.25, "elastically_stable": true, "elastic_constants_GPa": {"C11": 280, "C12": 98.0, "C13": 90.0, "C33": 299, "C44": 88.9}, "density_g_per_cm3": 5.8, "hydrostatic_bulk_modulus_GPa": 157, "bulk_modulus_bounds_GPa": [157, 157], "shear_modulus_bounds_GPa": [92.2, 92.5], "universal_anisotropy_index": 0.01, "bulk_over_shear_modulus": 1.7, "young_moduli_along_x_y_z_GPa": [233, 233, 256], "linear_compressibilities_along_x_y_z_per_TPa": [2.16, 2.16, 2.05], "longitudinal_sound_speed_km_per_s": 6.95, "transverse_sound_speed_km_per_s": 3.99, "mean_sound_speed_km_per_s": 4.43, "debye_temperature_K": 553, "minimum_lattice_thermal_conductivity_W_per_m_K": 1.5}, "structure": {"cell": {"a": 6.288, "c": 10.272}, "sites": [["Ba", "2b", "1/3", "2/3", 0], ["Y", "2b", "1/3", "2/3", 0.3724], ["Ge", "2a", 0, 0, 0.448], ["Ge", "6c", 0.1734, 0.8266, 0.6828], ["N", "2a", 0, 0, 0.2563], ["N", "6c", 0.1581, 0.8419, 0.5053], ["N", "6c", 0.4933, 0.5067, 0.7398]], "relaxed_in": "r²SCAN", "starting_structure": "a guess, made by putting other elements into another crystal's structure, and relaxing or resizing it with learned potentials"}, "ground_state": {"method": "r²SCAN", "program": "dft", "energy_above_hull_meV_per_atom": 0, "magnetic_order": "none"}, "run_times": {"this_property": ["r²SCAN relaxation in a fixed cell for the elastic constants, 4 runs (26 atoms, 75 k-points): from 16 s (6 steps) to 38 s (5 steps) on 16 vCPUs (AMD EPYC), summing to 1.8 min."]}}